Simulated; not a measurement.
{"series": "Ordered monolayers: R = undec-10-enyl; bare Mo(110); 4.09 molecules per nm²", "what_changes": "the head", "about": "These values are gathered from the members' own records, and the series may have further members that aren't given here. A pair of members is compared in the methods that have both. The methods disagree on it if two put it in opposite orders, each by more than any stated margin, and it's otherwise too close to tell if one is within that margin. Signs are counted likewise. A percentage is null where the mean size is within the margin. Agreement between methods doesn't show that they're right.", "quantities": [{"quantity": "the energy of the equation, per molecule, in eV", "methods_and_checks": ["Plane-wave PAW DFT in VASP 6.6.1, at 0 K with no vibrations. rev-vdW-DF2 relaxed the structures, and r²SCAN+rVV10, optB88-vdW and BEEF-vdW are single points on those. These calculations missed our marks against measured monolayers, as their changes of work function are off by 69 to 87%, mostly too negative, and their energies are unchecked. A second, harder search of 55 random layers found a packing over 0.1 eV lower for 3 of them, by up to 0.3 eV (16%). It moved their changes of work function, which depend strongly on the packing, by about 0.14 eV (12%) on average, and by up to 1.6 eV."], "members": [{"member": "R–COOH → RCOO* + ½ H₂", "note": "A carboxylate has bent over, and binds through its carbon too, with two single C–O bonds. Its dipole is unlike the upright form's.", "rev-vdW-DF2": -3.12, "r²SCAN+rVV10": -3.28, "optB88-vdW": -3.5, "BEEF-vdW": -2.34}, {"member": "R–PO(OH)₂ → RPO₃H* + ½ H₂", "rev-vdW-DF2": -3.55, "r²SCAN+rVV10": -3.78, "optB88-vdW": -4.0, "BEEF-vdW": -2.92}, {"member": "R–SH → RS* + ½ H₂", "rev-vdW-DF2": -3.33, "r²SCAN+rVV10": -3.53, "optB88-vdW": -3.59, "BEEF-vdW": -2.86}], "agreement": {"margin": 0.1, "all methods": {"on_each_member's_sign": {"agree": 3, "disagree": 0}, "on_each_pair's_order": {"agree": 1, "disagree": 0, "too_close_to_tell": 2}}, "r²SCAN+rVV10 against rev-vdW-DF2": {"on_each_member's_sign": {"agree": 3, "disagree": 0}, "on_each_pair's_order": {"agree": 3, "disagree": 0}, "mean_difference": -0.197, "mean_absolute_difference_as_percent_of_the_mean_size": 5.9, "mean_absolute_difference_in_changes_between_members_as_percent_of_their_mean_size": 16.3}, "optB88-vdW against rev-vdW-DF2": {"on_each_member's_sign": {"agree": 3, "disagree": 0}, "on_each_pair's_order": {"agree": 2, "disagree": 0, "too_close_to_tell": 1}, "mean_difference": -0.363, "mean_absolute_difference_as_percent_of_the_mean_size": 10.9, "mean_absolute_difference_in_changes_between_members_as_percent_of_their_mean_size": 44.2}, "BEEF-vdW against rev-vdW-DF2": {"on_each_member's_sign": {"agree": 3, "disagree": 0}, "on_each_pair's_order": {"agree": 2, "disagree": 0, "too_close_to_tell": 1}, "mean_difference": 0.627, "mean_absolute_difference_as_percent_of_the_mean_size": 18.8, "mean_absolute_difference_in_changes_between_members_as_percent_of_their_mean_size": 72.1}}}, {"quantity": "the change of work function, in eV", "methods_and_checks": ["Plane-wave PAW DFT in VASP 6.6.1, at 0 K with no vibrations. rev-vdW-DF2 relaxed the structures, and r²SCAN+rVV10, optB88-vdW and BEEF-vdW are single points on those. These calculations missed our marks against measured monolayers, as their changes of work function are off by 69 to 87%, mostly too negative, and their energies are unchecked. A second, harder search of 55 random layers found a packing over 0.1 eV lower for 3 of them, by up to 0.3 eV (16%). It moved their changes of work function, which depend strongly on the packing, by about 0.14 eV (12%) on average, and by up to 1.6 eV."], "members": [{"member": "R–COOH → RCOO* + ½ H₂", "note": "A carboxylate has bent over, and binds through its carbon too, with two single C–O bonds. Its dipole is unlike the upright form's.", "rev-vdW-DF2": -0.53, "r²SCAN+rVV10": -0.56, "optB88-vdW": -0.47, "BEEF-vdW": -0.36}, {"member": "R–PO(OH)₂ → RPO₃H* + ½ H₂", "rev-vdW-DF2": -2.29, "r²SCAN+rVV10": -2.36, "optB88-vdW": -2.26, "BEEF-vdW": -2.12}, {"member": "R–SH → RS* + ½ H₂", "rev-vdW-DF2": -1.68, "r²SCAN+rVV10": -1.74, "optB88-vdW": -1.65, "BEEF-vdW": -1.53}], "agreement": {"margin": 0.3, "all methods": {"on_each_member's_sign": {"agree": 3, "disagree": 0}, "on_each_pair's_order": {"agree": 3, "disagree": 0}}, "r²SCAN+rVV10 against rev-vdW-DF2": {"on_each_member's_sign": {"agree": 3, "disagree": 0}, "on_each_pair's_order": {"agree": 3, "disagree": 0}, "mean_difference": -0.0533, "mean_absolute_difference_as_percent_of_the_mean_size": 3.6, "mean_absolute_difference_in_changes_between_members_as_percent_of_their_mean_size": 2.3}, "optB88-vdW against rev-vdW-DF2": {"on_each_member's_sign": {"agree": 3, "disagree": 0}, "on_each_pair's_order": {"agree": 3, "disagree": 0}, "mean_difference": 0.04, "mean_absolute_difference_as_percent_of_the_mean_size": 2.7, "mean_absolute_difference_in_changes_between_members_as_percent_of_their_mean_size": 1.7}, "BEEF-vdW against rev-vdW-DF2": {"on_each_member's_sign": {"agree": 3, "disagree": 0}, "on_each_pair's_order": {"agree": 3, "disagree": 0}, "mean_difference": 0.163, "mean_absolute_difference_as_percent_of_the_mean_size": 10.9, "mean_absolute_difference_in_changes_between_members_as_percent_of_their_mean_size": 1.1}}}]}